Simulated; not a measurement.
{"subject": "Diffusion of the Si interstitial along the coincidence interface of B20 CoSi(001) with Ta-terminated WC-type TaN(0001)", "series": ["Interstitials diffusing along the coincidence interface of B20 CoSi(001) with Ta-terminated WC-type TaN(0001), in which the moving element changes", "Diffusion of the Si interstitial along interfaces of CoSi (B20), in which the liner or cap changes"], "method": "Plane-wave PAW r²SCAN, at a cutoff of 510 eV, with no spin–orbit coupling, zero-point energy, tunnelling or entropy. The periodic cell has 307 sites and one defect, 8.8 Å from its images. Its size is fixed, as are the atoms at its second interface, 11.5 Å away through the CoSi and 11.0 Å on the other side. The perfect crystal's cell has 128 sites, and meshes that are about as dense. The perfect crystal's lowest form was also relaxed in r²SCAN in a cell of 432 sites. That changes its lowest energy by -0.32 eV in r²SCAN, and the segregation energies count from there. PBEsol and RPBE take r²SCAN's change. The perfect crystal's barriers are still the smaller cell's. A learned potential proposed the defect's forms and the hops between them, some of several atoms at once, from 4.5 Å into the CoSi, where heights are negative, to 1.0 Å beyond the interface. An optimiser of ours then relaxed on r²SCAN's forces the forms that might be lowest, and the forms and saddles of the lowest routes, aiming at 0.03 eV/Å, on 3 k-points and with a Gaussian smearing of 0.25 eV. Those runs had no spin. Hops in which atoms pass from site to site in a ring round the cell, or that take an antisite about half its width from the rest of the defect, were left out. Each relaxed hop was traced from end to end, in steps that move no atom by more than about 1 Å, so a short one may have no points but its ends and its top. No frequencies were calculated. Each energy is a single point on 18 k-points, with a search for lower electronic states, extrapolated from a smearing of 0.15 eV. There the program solves a few k-points and interpolates to the rest, and the search's trials take a coarser mesh. The other methods are such single points on r²SCAN's deciding structures, on 18 k-points, scaled to their own volume of CoSi: PBEsol (480 eV, lengths × 1.0007) and RPBE (480 eV, lengths × 1.0174). Lengths, charges and moments are r²SCAN's. A route is a chain of hops that carries the defect on without end, at least partly along the named direction, and its migration barrier is its highest point over that defect's lowest form. Forms with Si on the other element's site, beside an extra atom of that, were sought too, and a barrier counts from one if it's lowest. Hops to them weren't sought systematically, though any that turned up count, and that atom wasn't followed away. The clean interface has the crystal's composition, and a strongly bound defect may mean that a real one doesn't. Each migration barrier counts from the lowest state in its own cell, so where the interface binds the mover it can have a higher one than the crystal and still carry more.", "known_errors": "In random cases without a gap, a second search, twice as hard and on another potential, changed the easiest direction's value by 0.03 eV on average (2% of the mean value), and by over 0.1 eV in 4 of 32, and the other direction's by 0.02 eV on average (1% of the mean value), and by over 0.1 eV in 3 of 32. In tests, mostly of metals' grain boundaries, a new search in a cell of about twice the area changed the easiest direction's value by 0.15 eV on average (8% of the mean value), and by over 0.1 eV in 7 of 12, and the other direction's by 0.13 eV on average (6% of the mean value), and by over 0.1 eV in 3 of 11. One ordered boundary or interface at 0 K isn't a real one, which is more disordered and has many routes. ", "lab_check": "This sort missed its lab check, of activation energies along wires' interfaces. Differences between liners or caps were off by 0.39 eV, or 128% of their measured size. Real liners and caps are often amorphous, and ours are crystals.", "clean_interface": {"method": "r²SCAN", "surface_cells_of_wire_and_partner": [8, 21], "angle_between_their_shortest_lattice_vectors_deg": 0.0, "wire_strain_percent": 0, "partner_principal_strains_percent": [-0.5, -1.5], "wire_thickness_A": 11.5, "partner_thickness_A": 10.9, "wire_atoms_in_a_full_layer": 32, "wire_atoms_added_at_the_interface": 0, "wires_outer_layers": [{"atoms": 32, "spacing_from_the_partners_first_layer_A": 2.45}], "pairs_across_the_interface": {"Co-N": {"shortest_A": 3.55}, "Co-Ta": {"shortest_A": 2.39, "within_3.55_A": {"pairs_per_nm2": 27.3, "mean_A": 2.94}}, "Si-N": {"shortest_A": 3.57}, "Si-Ta": {"shortest_A": 2.43, "within_3.37_A": {"pairs_per_nm2": 27.3, "mean_A": 2.88}}}, "work_of_separation_J_m2": 4.14, "work_of_parting_one_layer_within_the_wire_J_m2": 3.03, "doubts": ["Some of these results are doubtful; see the notes after them."], "found_by": "learned potentials' searches over translations and the number of the wire's formula units, with the lowest forms relaxed in r²SCAN. The orientation and termination were chosen, and the interface was kept sharp.", "notes_on_the_results": {"doubts": ["It has an electronic state 0.25 eV a cell below the one in which it was relaxed."]}}, "doubts": ["Some of these results are doubtful; see the notes after them."], "in_the_perfect_crystal": [{"defect": "the Si interstitial", "searched": {"PET-MAD": {"starts": 164, "forms": 5, "paths": 324}, "r²SCAN": {"forms": 5, "paths": 11, "further_tops_looked_at": 16}}, "forms": [{"form": "A", "antisites": ["Si on Co"], "atoms_between_sites": ["Co"], "Si_atom_farthest_off_a_site": {"neighbours_A": {"Co": [2.04, 2.46, 2.46, 2.46], "Si": [2.27, 2.43, 2.43, 2.43]}, "next_atom_beyond_those_A": 2.78, "Voronoi_volume_A3": 10.9, "from_the_nearest_Si_site_A": 2.07, "Bader_charge_e": 0.74}, "host_atoms_well_off_their_sites": 2, "over_the_lowest_form_eV": {"r²SCAN": 0.0}}, {"form": "B", "atoms_between_sites": ["Si"], "Si_atom_farthest_off_a_site": {"neighbours_A": {"Co": [2.12, 2.32, 2.32, 2.32, 2.47, 2.47, 2.47], "Si": [2.15, 2.15, 2.15]}, "next_atom_beyond_those_A": 3.4, "Voronoi_volume_A3": 8.9, "from_the_nearest_Si_site_A": 1.57}, "host_atoms_well_off_their_sites": 1, "over_the_lowest_form_eV": {"r²SCAN": 0.55}}, {"form": "C", "atoms_between_sites": ["Si", "Si"], "Si_atom_farthest_off_a_site": {"neighbours_A": {"Co": [2.14, 2.21, 2.26, 2.37, 2.38, 2.38], "Si": [2.14, 2.17, 2.19]}, "next_atom_beyond_those_A": 2.99, "Voronoi_volume_A3": 9.0, "from_the_nearest_Si_site_A": 1.23}, "host_atoms_well_off_their_sites": 2, "over_the_lowest_form_eV": {"r²SCAN": 0.59}}, {"form": "D", "antisites": ["Si on Co"], "atoms_between_sites": ["Co"], "Si_atom_farthest_off_a_site": {"neighbours_A": {"Co": [2.03, 2.29, 2.37, 2.42, 2.55], "Si": [2.21, 2.41, 2.44, 2.63, 2.65, 2.66]}, "next_atom_beyond_those_A": 3.22, "Voronoi_volume_A3": 10.2, "from_the_nearest_Si_site_A": 1.82}, "host_atoms_well_off_their_sites": 2, "over_the_lowest_form_eV": {"r²SCAN": 0.75}}, {"form": "E", "antisites": ["Si on Co"], "atoms_between_sites": ["Co", "Si"], "Si_atom_farthest_off_a_site": {"neighbours_A": {"Co": [2.03, 2.2, 2.33, 2.6], "Si": [2.27, 2.43, 2.46, 2.5, 2.51]}, "next_atom_beyond_those_A": 2.85, "Voronoi_volume_A3": 10.3, "from_the_nearest_Si_site_A": 1.98, "Bader_charge_e": 0.61}, "host_atoms_well_off_their_sites": 3, "over_the_lowest_form_eV": {"r²SCAN": 0.78}}], "main_hops": [{"hop": 1, "between_forms": ["C", "C"], "atoms_that_move_A": [["Si", 0.78]], "Si_at_the_top": {"neighbours_A": {"Co": [2.06, 2.08, 2.42, 2.44, 2.47, 2.56], "Si": [2.14, 2.31, 2.33]}, "next_atom_beyond_those_A": 2.69, "Voronoi_volume_A3": 9.6}, "top": "Its higher end, as no barrier was found between the two.", "top_over_its_two_ends_eV": {"r²SCAN": [0.0, 0.0]}, "top_over_the_lowest_form_eV": {"r²SCAN": 0.59}}, {"hop": 2, "between_forms": ["C", "C"], "atoms_that_move_A": [["Si", 1.22], ["Si", 1.15], ["Si", 1.08]], "Si_at_the_top": {"neighbours_A": {"Co": [2.12, 2.13, 2.21, 2.26, 2.43], "Si": [2.12, 2.15, 2.19]}, "next_atom_beyond_those_A": 2.77, "Voronoi_volume_A3": 8.8}, "top_over_its_two_ends_eV": {"r²SCAN": [0.22, 0.22]}, "top_over_the_lowest_form_eV": {"r²SCAN": 0.8}}], "lowest_route_in_any_direction": {"hops_in_a_repeat": 4, "repeat_A": 4.38, "highest_hop": 2, "migration_barrier_eV": {"r²SCAN": 0.8, "PBEsol": 0.77, "RPBE": 0.69}}}], "at_the_interface": [{"defect": "the Si interstitial", "searched": {"PET-MAD": {"starts": 396, "forms": 50, "paths": 548}, "r²SCAN": {"forms": 15, "paths": 10, "further_tops_looked_at": 2}}, "forms": [{"form": "A", "atoms_between_sites": ["Co", "Si", "Si"], "Si_atom_farthest_off_a_site": {"height_A": -0.9, "neighbours_A": {"Co": [2.11, 2.23, 2.38], "Si": [2.33, 2.51], "Ta": [2.58, 2.63]}, "next_atom_beyond_those_A": 2.74, "Voronoi_volume_A3": 11.9, "from_the_nearest_Si_site_A": 1.94, "Bader_charge_e": 0.16, "moment_muB": -0.0}, "host_atoms_well_off_their_sites": 3, "over_the_lowest_form_eV": {"r²SCAN": 0.0}}, {"form": "B", "atoms_between_sites": ["Co", "Si", "Si"], "Si_atom_farthest_off_a_site": {"height_A": -1.87, "neighbours_A": {"Co": [2.14, 2.2, 2.33, 2.55], "Si": [2.36, 2.46, 2.5, 2.66]}, "next_atom_beyond_those_A": 2.74, "Voronoi_volume_A3": 11.4, "from_the_nearest_Si_site_A": 1.45, "Bader_charge_e": 0.69, "moment_muB": -0.0}, "host_atoms_well_off_their_sites": 3, "over_the_lowest_form_eV": {"r²SCAN": 0.46}}, {"form": "C", "atoms_between_sites": ["Si", "Si"], "Si_atom_farthest_off_a_site": {"height_A": -0.64, "neighbours_A": {"Co": [2.13, 2.32, 2.37, 2.66], "Si": [2.2, 2.26], "Ta": [2.43, 2.47, 2.73]}, "next_atom_beyond_those_A": 3.2, "Voronoi_volume_A3": 10.9, "from_the_nearest_Si_site_A": 1.51, "moment_muB": -0.0}, "host_atoms_well_off_their_sites": 1, "over_the_lowest_form_eV": {"r²SCAN": 0.7}}, {"form": "D", "atoms_between_sites": ["Co", "Si", "Si"], "Si_atom_farthest_off_a_site": {"height_A": -2.13, "neighbours_A": {"Co": [2.13, 2.21, 2.33, 2.51, 2.53], "Si": [2.27, 2.39, 2.49, 2.51]}, "next_atom_beyond_those_A": 2.81, "Voronoi_volume_A3": 10.7, "from_the_nearest_Si_site_A": 1.25, "Bader_charge_e": 0.65, "moment_muB": 0.0}, "host_atoms_well_off_their_sites": 3, "over_the_lowest_form_eV": {"r²SCAN": 0.77}}, {"form": "E", "atoms_between_sites": ["Si"], "Si_atom_farthest_off_a_site": {"height_A": -0.55, "neighbours_A": {"Co": [1.99, 2.27, 2.36], "Ta": [2.33, 2.41], "Si": [2.47, 2.52]}, "next_atom_beyond_those_A": 2.68, "Voronoi_volume_A3": 11.2, "from_the_nearest_Si_site_A": 2.29, "Bader_charge_e": 0.15, "moment_muB": 0.0}, "host_atoms_well_off_their_sites": 1, "over_the_lowest_form_eV": {"r²SCAN": 0.78}}, {"form": "F", "atoms_between_sites": ["Si", "Si"], "Si_atom_farthest_off_a_site": {"height_A": -0.77, "neighbours_A": {"Co": [2.05, 2.13]}, "next_atom_beyond_those_A": 2.35, "Voronoi_volume_A3": 11.7, "from_the_nearest_Si_site_A": 1.59, "Bader_charge_e": 0.54, "moment_muB": -0.0}, "host_atoms_well_off_their_sites": 2, "over_the_lowest_form_eV": {"r²SCAN": 0.86}}, {"form": "G", "atoms_between_sites": ["Co", "Si", "Si"], "Si_atom_farthest_off_a_site": {"height_A": -0.94, "neighbours_A": {"Co": [2.09, 2.31, 2.49], "Si": [2.3, 2.57, 2.67], "Ta": [2.52, 2.66]}, "next_atom_beyond_those_A": 2.78, "Voronoi_volume_A3": 12.1, "from_the_nearest_Si_site_A": 1.88, "Bader_charge_e": 0.28, "moment_muB": 0.01}, "host_atoms_well_off_their_sites": 3, "over_the_lowest_form_eV": {"r²SCAN": 0.92}}, {"form": "H", "atoms_between_sites": ["Co", "Si"], "Si_atom_farthest_off_a_site": {"height_A": -0.95, "neighbours_A": {"Co": [2.15, 2.29, 2.43], "Si": [2.41, 2.5, 2.7, 2.81, 2.87], "Ta": [2.55, 2.78, 2.8]}, "next_atom_beyond_those_A": 3.16, "Voronoi_volume_A3": 12.4, "from_the_nearest_Si_site_A": 1.99, "Bader_charge_e": 0.09, "moment_muB": 0.01}, "host_atoms_well_off_their_sites": 2, "over_the_lowest_form_eV": {"r²SCAN": 1.06}}, {"form": "I", "atoms_between_sites": ["Co", "Si", "Si", "Si"], "Si_atom_farthest_off_a_site": {"height_A": -0.84, "neighbours_A": {"Co": [2.15, 2.35, 2.71], "Si": [2.28, 2.33, 2.65], "Ta": [2.47, 2.73]}, "next_atom_beyond_those_A": 2.82, "Voronoi_volume_A3": 12.4, "from_the_nearest_Si_site_A": 1.62, "Bader_charge_e": 0.15, "moment_muB": -0.0}, "host_atoms_well_off_their_sites": 3, "over_the_lowest_form_eV": {"r²SCAN": 1.09}}, {"form": "J", "atoms_between_sites": ["Si", "Si"], "Si_atom_farthest_off_a_site": {"height_A": -2.26, "neighbours_A": {"Co": [2.08, 2.17, 2.55, 2.59, 2.6, 2.66], "Si": [2.17, 2.39, 2.46, 2.47]}, "next_atom_beyond_those_A": 2.96, "Voronoi_volume_A3": 10.4, "from_the_nearest_Si_site_A": 1.32, "moment_muB": -0.01}, "host_atoms_well_off_their_sites": 2, "over_the_lowest_form_eV": {"r²SCAN": 1.3}}, {"form": "K", "antisites": ["Si on Co"], "atoms_between_sites": ["Co"], "Si_atom_farthest_off_a_site": {"height_A": -1.96, "neighbours_A": {"Co": [2.17, 2.32, 2.35, 2.42], "Si": [2.38, 2.43, 2.48, 2.6, 2.69]}, "next_atom_beyond_those_A": 3.0, "Voronoi_volume_A3": 11.8, "from_the_nearest_Si_site_A": 1.89, "Bader_charge_e": 0.43, "moment_muB": 0.0}, "host_atoms_well_off_their_sites": 2, "over_the_lowest_form_eV": {"r²SCAN": 1.35}}, {"form": "L", "atoms_between_sites": ["Si", "Si"], "Si_atom_farthest_off_a_site": {"height_A": -0.51, "neighbours_A": {"Si": [2.14, 2.28], "Co": [2.16, 2.34, 2.35], "Ta": [2.36, 2.4]}, "next_atom_beyond_those_A": 2.81, "Voronoi_volume_A3": 10.9, "from_the_nearest_Si_site_A": 1.26, "moment_muB": 0.0}, "host_atoms_well_off_their_sites": 2, "over_the_lowest_form_eV": {"r²SCAN": 1.46}}], "main_hops": [{"hop": 1, "between_forms": ["H", "A"], "atoms_that_move_A": [["Co", 2.8], ["Si", 0.91]], "Co_at_the_top": {"height_A": -2.46, "neighbours_A": {"Si": [2.0, 2.08, 2.34, 2.36, 2.42], "Co": [2.35, 2.56, 2.58, 2.63]}, "next_atom_beyond_those_A": 3.01, "Voronoi_volume_A3": 10.6, "Bader_charge_e": -1.06, "moment_muB": 0.44}, "top_over_its_two_ends_eV": {"r²SCAN": [0.56, 1.62]}, "top_over_the_lowest_form_eV": {"r²SCAN": 1.62}}, {"hop": 2, "between_forms": ["K", "I"], "atoms_that_move_A": [["Co", 1.55], ["Si", 1.4], ["Co", 1.39], ["Si", 1.13], ["Si", 1.01]], "Co_at_the_top": {"height_A": -2.2, "neighbours_A": {"Si": [2.14, 2.14, 2.15, 2.32, 2.57], "Co": [2.32, 2.46, 2.52]}, "next_atom_beyond_those_A": 2.79, "Voronoi_volume_A3": 10.8, "Bader_charge_e": -0.9, "moment_muB": -0.11}, "top_over_its_two_ends_eV": {"r²SCAN": [0.44, 0.7]}, "top_over_the_lowest_form_eV": {"r²SCAN": 1.79}}, {"hop": 3, "between_forms": ["J", "L"], "atoms_that_move_A": [["Si", 3.15], ["Si", 1.06]], "Si_at_the_top": {"height_A": -2.43, "neighbours_A": {"Co": [2.03, 2.07, 2.25], "Si": [2.36, 2.36, 2.41, 2.49, 2.53]}, "next_atom_beyond_those_A": 3.02, "Voronoi_volume_A3": 10.6, "Bader_charge_e": 0.65, "moment_muB": 0.01}, "top_over_its_two_ends_eV": {"r²SCAN": [0.6, 0.44]}, "top_over_the_lowest_form_eV": {"r²SCAN": 1.9}}, {"hop": 4, "between_forms": ["L", "G"], "atoms_that_move_A": [["Si", 1.68], ["Si", 1.67], ["Co", 1.49], ["Si", 0.98]], "Si_at_the_top": {"height_A": -1.0, "neighbours_A": {"Co": [2.14, 2.25, 2.38, 2.49], "Si": [2.39, 2.66], "Ta": [2.6, 2.73]}, "next_atom_beyond_those_A": 2.98, "Voronoi_volume_A3": 12.6, "moment_muB": -0.01}, "top_over_its_two_ends_eV": {"r²SCAN": [0.6, 1.14]}, "top_over_the_lowest_form_eV": {"r²SCAN": 2.06}}], "lowest_route_along_[100]": {"hops_in_a_repeat": 10, "repeat_A": {"[100]": 4.38, "[010]": 17.53}, "highest_hop": 4, "migration_barrier_eV": {"r²SCAN": 2.06, "PBEsol": 2.0, "RPBE": 1.77}}, "lowest_route_along_[010]": {"hops_in_a_repeat": 10, "repeat_A": {"[100]": 4.38, "[010]": 17.53}, "highest_hop": 4, "migration_barrier_eV": {"r²SCAN": 2.06, "PBEsol": 2.0, "RPBE": 1.77}}}], "result": {"in the perfect crystal": {"migration_barrier_eV": {"r²SCAN": 0.8, "PBEsol": 0.77, "RPBE": 0.69}}, "along [100]": {"migration_barrier_eV": {"r²SCAN": 2.06, "PBEsol": 2.0, "RPBE": 1.77}}, "along [010]": {"migration_barrier_eV": {"r²SCAN": 2.06, "PBEsol": 2.0, "RPBE": 1.77}}, "segregation_energy_eV_negative_if_bound": {"r²SCAN": -4.07, "PBEsol": -4.12, "RPBE": -3.81}, "easiest_top_over_the_lowest_state_in_the_perfect_crystal_eV": {"r²SCAN": -2.01, "PBEsol": -2.12, "RPBE": -2.04}, "easiest_direction_less_the_perfect_crystal_eV": {"r²SCAN": 1.25, "PBEsol": 1.23, "RPBE": 1.08}, "agreement": "The methods agree on the sign. In r²SCAN, PBEsol and RPBE the migration barrier is higher along the interface. They span 0.17 eV, or 14% of the largest.", "with_the_segregation_energy_counted": {"about": "That difference plus the segregation energy is the change in the activation energy of the flux that this defect carries, while it's dilute and in equilibrium with the perfect crystal. A strongly bound one soon fills its sites, and then gains less. Another defect may carry more.", "easiest_direction_less_the_perfect_crystal_eV": {"r²SCAN": -2.81, "PBEsol": -2.89, "RPBE": -2.73}, "agreement": "The methods agree on the sign. In r²SCAN, PBEsol and RPBE that flux has a lower activation energy along the interface. They span 0.16 eV, or 6% of the largest."}, "log10_rates": {"about": "The common logarithm of (kT/h) exp(−E/kT), per second, with that migration barrier as E. The prefactor is assumed, and entropies and correlation are left out, so it may be off by a few powers of ten. It's for a defect that is already there.", "at_100_C": {"easiest direction": {"r²SCAN": -14.9, "PBEsol": -14.1, "RPBE": -11.0, "spread": 3.9}, "perfect crystal": {"r²SCAN": 2.1, "PBEsol": 2.5, "RPBE": 3.6, "spread": 1.5}}, "at_400_C": {"easiest direction": {"r²SCAN": -2.3, "PBEsol": -1.8, "RPBE": -0.1, "spread": 2.2}, "perfect crystal": {"r²SCAN": 7.2, "PBEsol": 7.4, "RPBE": 8.0, "spread": 0.8}}}}, "structures": {"of": "the Si interstitial, at the interface, relaxed in r²SCAN", "cell_A": [[8.7644, 0.0, 0.0], [-4.3822, 17.5288, 0.0], [-0.3116, -1.0505, 22.454]], "interface_at_z_A": 11.23, "symbols": "Co Co Co Co Co Co Co Co Co Co Co Co Co Co Co Co N N N N N N N N N N N N N N N N N N N N N Ta Ta Ta Ta Ta Ta Ta Ta Ta Ta Ta Ta Ta Ta Ta Ta Ta Ta Ta Ta Ta Si Si Si Si Si Si Si Si Si Si Si Si Si Si Si Si Co Co Co Co Co Co Co Co Co Co Co Co Co Co Co Co Co Co Co Co Co Co Co Co Co Co Co Co Co Co Co Co Co Co Co Co Co Co Co Co Co Co Co Co Co Co Co Co Co Co Co Co Co Co Co Co Co Co Co Co Co Co Co Co Ta Ta Ta Ta Ta Ta Ta Ta Ta Ta Ta Ta Ta Ta Ta Ta Ta Ta Ta Ta Ta N N N N N N N N N N N N N N N N N N N N N Ta Ta Ta Ta Ta Ta Ta Ta Ta Ta Ta Ta Ta Ta Ta Ta Ta Ta Ta Ta Ta N N N N N N N N N N N N N N N N N N N N N Ta Ta Ta Ta Ta Ta Ta Ta Ta Ta Ta Ta Ta Ta Ta Ta Ta Ta Ta Ta Ta Si Si Si Si Si Si Si Si Si Si Si Si Si Si Si Si Si Si Si Si Si Si Si Si Si Si Si Si Si Si Si Si Si Si Si Si Si Si Si Si Si Si Si Si Si Si Si Si Si Si Si Si Si Si Si Si Si Si Si Si Si Si Si Si Si", "lowest_form_A": [[4.02, 17.26, 0.72], [-0.5, 4.12, 0.51], [-0.56, 8.76, 0.53], [-0.61, 13.18, 0.73], [-0.59, 17.11, 0.74], [3.88, 3.99, 0.5], [3.95, 8.68, 0.55], [4.06, 13.08, 0.76], [-3.66, 15.15, 1.78], [0.8, 1.95, 1.49], [0.83, 6.43, 1.31], [0.82, 10.89, 1.32], [0.85, 15.15, 1.52], [5.2, 1.92, 1.37], [5.19, 6.44, 1.35], [5.17, 10.84, 1.58], [5.82, 4.98, 19.46], [4.38, 2.5, 19.49], [4.38, 7.47, 19.52], [2.91, 4.95, 19.46], [1.43, 2.47, 19.47], [4.38, 12.47, 19.63], [2.92, 9.93, 19.54], [1.44, 7.44, 19.46], [-0.02, 4.94, 19.44], [7.29, 2.45, 19.5], [2.91, 14.97, 19.62], [1.44, 12.47, 19.55], [0.0, 9.93, 19.48], [-1.47, 7.42, 19.49], [5.83, 0.01, 19.53], [0.01, 15.02, 19.56], [-1.46, 12.44, 19.6], [-2.92, 9.96, 19.54], [2.91, -0.03, 19.53], [-2.93, 14.99, 19.62], [-0.02, -0.04, 19.54], [-1.47, 4.14, 20.83], [5.8, 1.73, 21.04], [5.82, 6.64, 21.05], [4.36, 4.23, 20.96], [2.89, 1.72, 20.86], [-2.91, 11.59, 21.15], [4.38, 9.16, 21.03], [2.89, 6.65, 20.88], [1.44, 4.12, 21.02], [0.02, 1.63, 21.0], [4.41, 14.14, 21.18], [2.89, 11.61, 20.99], [1.44, 9.05, 21.02], [0.01, 6.55, 20.97], [7.26, -0.85, 20.96], [1.41, 14.1, 21.06], [0.01, 11.54, 21.02], [-1.42, 9.07, 20.87], [4.37, -0.81, 21.0], [-1.44, 14.16, 20.99], [1.46, -0.86, 21.13], [3.08, 15.16, 0.82], [7.47, 1.86, 0.63], [-1.34, 6.48, 0.58], [-1.47, 11.01, 0.71], [-1.64, 15.14, 0.92], [2.98, 1.72, 0.66], [3.07, 6.29, 0.58], [3.09, 10.93, 0.67], [-2.71, 17.23, 1.52], [1.69, 4.04, 1.13], [1.69, 8.6, 1.0], [1.69, 13.06, 0.91], [1.68, 17.25, 0.91], [6.05, 4.16, 1.08], [6.05, 8.64, 1.27], [-2.7, 12.96, 1.59], [2.94, 14.17, 2.88], [7.34, 1.0, 2.73], [-1.4, 5.44, 2.61], [-1.38, 9.9, 2.73], [-1.39, 14.22, 2.98], [3.02, 1.02, 2.82], [3.0, 5.4, 2.64], [2.95, 9.85, 2.7], [-2.66, 16.39, 3.82], [1.74, 3.23, 3.59], [1.73, 7.65, 3.56], [1.71, 12.03, 3.76], [1.71, 16.37, 3.8], [6.12, 3.22, 3.57], [6.12, 7.65, 3.54], [-2.66, 12.04, 3.76], [8.28, -0.2, 5.04], [-0.48, 4.18, 4.84], [-0.44, 8.57, 4.82], [-0.47, 12.94, 5.06], [3.92, -0.2, 5.04], [3.94, 4.17, 4.83], [3.9, 8.56, 4.85], [3.89, 12.93, 5.06], [-3.61, 15.15, 6.01], [0.78, 2.0, 5.82], [0.8, 6.37, 5.7], [0.8, 10.75, 5.87], [0.79, 15.13, 5.99], [5.21, 1.98, 5.82], [5.21, 6.37, 5.7], [5.16, 10.78, 5.88], [2.96, 14.2, 7.26], [7.37, 1.09, 7.13], [-1.35, 5.47, 7.03], [-1.38, 9.77, 6.91], [-1.42, 14.22, 7.27], [2.97, 1.09, 7.13], [2.99, 5.45, 6.94], [2.95, 9.82, 7.12], [-2.69, 16.48, 8.15], [1.71, 3.31, 7.9], [1.73, 7.64, 7.92], [1.66, 11.96, 8.14], [1.73, 16.44, 8.17], [6.15, 3.26, 7.99], [6.19, 7.59, 7.99], [-2.62, 12.03, 8.21], [8.24, -0.03, 9.53], [-0.48, 4.22, 9.35], [-1.38, 9.56, 9.22], [-0.52, 13.14, 9.5], [3.89, -0.08, 9.34], [3.98, 4.22, 9.06], [4.01, 8.56, 9.1], [3.82, 13.0, 9.45], [-3.58, 15.32, 10.33], [0.92, 2.26, 10.15], [0.94, 6.34, 10.07], [0.84, 10.44, 10.24], [0.75, 15.23, 10.32], [5.05, 2.18, 10.13], [5.04, 6.34, 10.04], [5.17, 10.62, 10.24], [7.32, 4.03, 12.27], [5.85, 1.58, 12.34], [5.86, 6.61, 12.3], [4.34, 4.15, 12.13], [2.9, 1.59, 12.16], [-2.96, 11.68, 12.46], [4.3, 9.14, 12.26], [2.9, 6.58, 12.18], [1.38, 4.12, 12.3], [-0.02, 1.51, 12.28], [4.35, 14.08, 12.35], [2.93, 11.61, 12.23], [1.45, 9.18, 12.41], [-0.07, 6.58, 12.34], [2.93, 16.57, 12.28], [1.49, 14.17, 12.42], [0.07, 11.75, 12.39], [-1.49, 9.26, 12.28], [-0.01, 16.68, 12.29], [-1.44, 14.17, 12.24], [-2.96, 16.59, 12.44], [5.82, 4.93, 13.7], [4.36, 2.44, 13.68], [4.37, 7.46, 13.72], [2.9, 4.95, 13.69], [1.44, 2.41, 13.71], [4.37, 12.46, 13.86], [2.92, 9.98, 13.78], [1.43, 7.45, 13.74], [-0.04, 4.96, 13.77], [7.3, 2.43, 13.77], [2.93, 14.96, 13.85], [1.48, 12.48, 13.85], [-0.03, 10.01, 13.8], [-1.48, 7.51, 13.74], [5.83, -0.09, 13.78], [-0.01, 14.98, 13.79], [-1.46, 12.49, 13.82], [5.81, 9.96, 13.78], [2.91, -0.06, 13.77], [-2.93, 14.93, 13.82], [-0.01, -0.1, 13.83], [7.28, 4.11, 15.16], [5.83, 1.61, 15.19], [5.82, 6.62, 15.16], [4.36, 4.11, 15.12], [2.91, 1.61, 15.15], [-2.93, 11.64, 15.27], [4.37, 9.13, 15.2], [2.9, 6.62, 15.14], [1.44, 4.11, 15.16], [-0.01, 1.6, 15.19], [4.38, 14.13, 15.27], [2.92, 11.64, 15.24], [1.44, 9.13, 15.22], [-0.02, 6.63, 15.18], [2.91, 16.64, 15.23], [1.46, 14.14, 15.27], [-0.01, 11.65, 15.25], [-1.48, 9.14, 15.2], [-0.01, 16.64, 15.21], [-1.47, 14.14, 15.24], [-2.93, 16.63, 15.25], [5.82, 4.96, 16.59], [4.37, 2.46, 16.6], [4.37, 7.46, 16.61], [2.91, 4.95, 16.58], [1.45, 2.45, 16.61], [4.37, 12.47, 16.72], [2.92, 9.96, 16.66], [1.45, 7.46, 16.61], [-0.01, 4.95, 16.6], [7.29, 2.44, 16.62], [2.92, 14.97, 16.71], [1.46, 12.47, 16.7], [-0.01, 9.96, 16.66], [-1.48, 7.46, 16.62], [5.83, -0.05, 16.66], [-0.01, 14.98, 16.69], [-1.47, 12.48, 16.7], [5.82, 9.96, 16.66], [2.91, -0.05, 16.66], [-2.93, 14.97, 16.71], [-0.01, -0.06, 16.67], [-1.48, 4.12, 18.03], [5.83, 1.63, 18.08], [5.82, 6.63, 18.07], [4.37, 4.13, 18.04], [2.91, 1.63, 18.05], [-2.93, 11.64, 18.17], [4.37, 9.13, 18.1], [2.91, 6.62, 18.04], [1.45, 4.12, 18.05], [-0.02, 1.62, 18.08], [4.38, 14.14, 18.19], [2.92, 11.63, 18.14], [1.46, 9.13, 18.09], [-0.02, 6.62, 18.05], [2.91, 16.65, 18.12], [1.45, 14.14, 18.15], [-0.01, 11.63, 18.12], [-1.48, 9.12, 18.07], [-0.01, 16.66, 18.11], [-1.47, 14.14, 18.15], [-2.93, 16.65, 18.15], [3.8, 16.45, 2.96], [-0.53, 3.28, 2.73], [-0.49, 7.73, 2.68], [-0.46, 12.13, 2.85], [-0.48, 16.4, 2.94], [3.89, 3.24, 2.73], [3.86, 7.71, 2.7], [3.82, 12.1, 2.9], [-3.56, 14.26, 3.82], [0.83, 1.09, 3.63], [0.85, 5.48, 3.45], [0.85, 9.92, 3.5], [0.85, 14.25, 3.7], [5.24, 1.07, 3.58], [5.24, 5.48, 3.46], [5.23, 9.9, 3.61], [3.02, 15.08, 5.13], [7.41, 1.93, 4.96], [-1.32, 6.33, 4.86], [-1.29, 10.73, 4.94], [-1.34, 15.09, 5.15], [3.04, 1.93, 4.97], [3.05, 6.31, 4.84], [3.03, 10.7, 5.01], [1.64, -0.24, 5.9], [1.66, 4.14, 5.68], [1.67, 8.52, 5.71], [1.66, 12.88, 5.92], [1.67, 17.27, 5.89], [6.08, 4.12, 5.7], [6.05, 8.5, 5.69], [-2.71, 12.88, 5.94], [3.84, 16.49, 7.36], [-0.52, 3.32, 7.16], [-0.47, 7.71, 7.1], [-0.53, 12.04, 7.32], [-0.53, 16.47, 7.29], [3.87, 3.3, 7.04], [3.89, 7.69, 7.02], [3.85, 12.05, 7.31], [-3.58, 14.3, 8.12], [0.78, 1.19, 8.02], [0.83, 5.51, 7.86], [0.73, 9.76, 8.01], [0.85, 14.29, 8.12], [5.25, 1.17, 7.99], [5.27, 5.51, 7.8], [5.36, 9.88, 7.96], [2.97, 15.16, 9.82], [7.38, 2.12, 9.93], [-1.39, 6.24, 9.53], [-1.39, 11.3, 10.36], [-1.39, 15.28, 9.65], [3.02, 2.05, 9.32], [3.05, 6.28, 9.15], [3.04, 10.66, 9.51], [1.72, 0.08, 10.18], [1.95, 4.26, 9.94], [2.19, 8.36, 10.15], [1.62, 12.81, 10.23], [5.98, -0.04, 10.21], [6.0, 4.27, 10.05], [5.89, 8.36, 10.24], [-2.89, 13.12, 10.25], [-0.13, 8.27, 10.32]], "top_of_the_easiest_route_A": [[4.02, 17.26, 0.72], [-0.5, 4.12, 0.51], [-0.56, 8.76, 0.53], [-0.61, 13.18, 0.73], [-0.59, 17.11, 0.74], [3.88, 3.99, 0.5], [3.95, 8.68, 0.55], [4.06, 13.08, 0.76], [-3.66, 15.15, 1.78], [0.8, 1.95, 1.49], [0.83, 6.43, 1.31], [0.82, 10.89, 1.32], [0.85, 15.15, 1.52], [5.2, 1.92, 1.37], [5.19, 6.44, 1.35], [5.17, 10.84, 1.58], [5.82, 4.98, 19.46], [4.38, 2.5, 19.49], [4.38, 7.47, 19.52], [2.91, 4.95, 19.46], [1.43, 2.47, 19.47], [4.38, 12.47, 19.63], [2.92, 9.93, 19.54], [1.44, 7.44, 19.46], [-0.02, 4.94, 19.44], [7.29, 2.45, 19.5], [2.91, 14.97, 19.62], [1.44, 12.47, 19.55], [0.0, 9.93, 19.48], [-1.47, 7.42, 19.49], [5.83, 0.01, 19.53], [0.01, 15.02, 19.56], [-1.46, 12.44, 19.6], [-2.92, 9.96, 19.54], [2.91, -0.03, 19.53], [-2.93, 14.99, 19.62], [-0.02, -0.04, 19.54], [-1.47, 4.14, 20.83], [5.8, 1.73, 21.04], [5.82, 6.64, 21.05], [4.36, 4.23, 20.96], [2.89, 1.72, 20.86], [-2.91, 11.59, 21.15], [4.38, 9.16, 21.03], [2.89, 6.65, 20.88], [1.44, 4.12, 21.02], [0.02, 1.63, 21.0], [4.41, 14.14, 21.18], [2.89, 11.61, 20.99], [1.44, 9.05, 21.02], [0.01, 6.55, 20.97], [7.26, -0.85, 20.96], [1.41, 14.1, 21.06], [0.01, 11.54, 21.02], [-1.42, 9.07, 20.87], [4.37, -0.81, 21.0], [-1.44, 14.16, 20.99], [1.46, -0.86, 21.13], [3.08, 15.16, 0.82], [7.47, 1.86, 0.63], [-1.34, 6.48, 0.58], [-1.47, 11.01, 0.71], [-1.64, 15.14, 0.92], [2.98, 1.72, 0.66], [3.07, 6.29, 0.58], [3.09, 10.93, 0.67], [-2.71, 17.23, 1.52], [1.69, 4.04, 1.13], [1.69, 8.6, 1.0], [1.69, 13.06, 0.91], [1.68, 17.25, 0.91], [6.05, 4.16, 1.08], [6.05, 8.64, 1.27], [-2.7, 12.96, 1.59], [2.94, 14.19, 2.88], [7.34, 1.03, 2.73], [-1.4, 5.46, 2.61], [-1.38, 9.91, 2.74], [-1.38, 14.23, 2.96], [3.02, 1.04, 2.81], [2.99, 5.42, 2.64], [2.95, 9.86, 2.7], [-2.66, 16.43, 3.8], [1.73, 3.27, 3.59], [1.72, 7.68, 3.56], [1.71, 12.04, 3.76], [1.71, 16.42, 3.77], [6.11, 3.27, 3.56], [6.12, 7.68, 3.56], [-2.64, 12.04, 3.76], [8.29, -0.14, 5.0], [-0.47, 4.22, 4.82], [-0.47, 8.6, 4.86], [-0.44, 12.96, 5.03], [3.91, -0.15, 5.01], [3.93, 4.22, 4.83], [3.92, 8.59, 4.86], [3.89, 12.95, 5.04], [-3.59, 15.21, 5.98], [0.79, 2.07, 5.81], [0.79, 6.42, 5.72], [0.8, 10.79, 5.88], [0.8, 15.2, 5.94], [5.2, 2.06, 5.79], [5.2, 6.42, 5.72], [5.2, 10.78, 5.87], [2.99, 14.3, 7.23], [7.37, 1.19, 7.09], [-1.38, 5.51, 7.0], [-1.36, 9.84, 7.13], [-1.4, 14.25, 7.09], [2.97, 1.18, 7.13], [2.98, 5.51, 6.97], [2.96, 9.85, 7.1], [-2.67, 16.54, 8.19], [1.71, 3.4, 7.91], [1.69, 7.69, 7.91], [1.71, 12.05, 8.19], [1.63, 16.63, 8.02], [6.16, 3.35, 8.0], [6.15, 7.65, 8.0], [-2.53, 12.01, 8.17], [8.28, 0.16, 9.46], [-0.5, 4.36, 9.38], [-0.47, 8.55, 9.4], [-1.0, 13.71, 9.37], [3.88, 0.07, 9.39], [3.97, 4.31, 9.07], [3.97, 8.62, 9.17], [4.03, 12.88, 9.21], [-3.73, 15.17, 10.28], [0.91, 2.39, 10.18], [0.97, 6.42, 10.11], [0.85, 10.54, 10.28], [0.94, 15.26, 10.2], [5.08, 2.28, 10.16], [5.0, 6.46, 10.07], [5.21, 10.69, 10.27], [7.31, 4.01, 12.24], [5.86, 1.55, 12.34], [5.87, 6.6, 12.28], [4.35, 4.13, 12.13], [2.93, 1.58, 12.16], [-2.95, 11.6, 12.49], [4.3, 9.1, 12.2], [2.89, 6.56, 12.14], [1.38, 4.1, 12.32], [-0.02, 1.47, 12.27], [4.4, 14.04, 12.49], [2.91, 11.61, 12.25], [1.43, 9.14, 12.4], [-0.06, 6.59, 12.3], [2.92, 16.51, 12.24], [1.42, 14.1, 12.52], [-0.04, 11.62, 12.43], [-1.46, 9.18, 12.25], [0.03, 16.64, 12.3], [-1.48, 14.09, 12.28], [-2.96, 16.55, 12.42], [5.82, 4.91, 13.68], [4.36, 2.42, 13.68], [4.36, 7.44, 13.69], [2.9, 4.94, 13.68], [1.44, 2.38, 13.7], [4.37, 12.41, 13.9], [2.91, 9.95, 13.76], [1.43, 7.42, 13.73], [-0.04, 4.94, 13.75], [7.3, 2.4, 13.76], [2.92, 14.92, 13.87], [1.44, 12.41, 13.86], [-0.03, 9.96, 13.82], [-1.48, 7.47, 13.75], [5.84, -0.12, 13.78], [-0.04, 14.96, 13.83], [-1.48, 12.46, 13.87], [5.82, 9.91, 13.78], [2.91, -0.09, 13.75], [-2.92, 14.91, 13.86], [-0.01, -0.13, 13.81], [7.28, 4.09, 15.15], [5.83, 1.59, 15.19], [5.82, 6.6, 15.15], [4.36, 4.1, 15.12], [2.91, 1.6, 15.14], [-2.94, 11.61, 15.29], [4.36, 9.1, 15.18], [2.91, 6.6, 15.12], [1.44, 4.09, 15.15], [-0.01, 1.58, 15.18], [4.37, 14.11, 15.31], [2.91, 11.6, 15.25], [1.44, 9.1, 15.21], [-0.02, 6.61, 15.17], [2.91, 16.61, 15.23], [1.44, 14.11, 15.3], [-0.02, 11.61, 15.27], [-1.48, 9.1, 15.2], [-0.01, 16.62, 15.22], [-1.47, 14.12, 15.27], [-2.93, 16.61, 15.25], [5.82, 4.94, 16.59], [4.37, 2.44, 16.6], [4.37, 7.44, 16.61], [2.91, 4.94, 16.58], [1.45, 2.44, 16.61], [4.37, 12.45, 16.73], [2.91, 9.94, 16.66], [1.45, 7.44, 16.61], [-0.01, 4.94, 16.6], [7.29, 2.43, 16.62], [2.91, 14.96, 16.72], [1.45, 12.45, 16.71], [-0.01, 9.94, 16.66], [-1.48, 7.44, 16.62], [5.83, -0.06, 16.66], [-0.02, 14.97, 16.7], [-1.48, 12.46, 16.72], [5.82, 9.94, 16.67], [2.91, -0.06, 16.65], [-2.93, 14.96, 16.73], [-0.01, -0.07, 16.67], [-1.48, 4.12, 18.03], [5.83, 1.62, 18.08], [5.82, 6.62, 18.06], [4.37, 4.13, 18.03], [2.91, 1.62, 18.05], [-2.93, 11.63, 18.18], [4.37, 9.12, 18.1], [2.91, 6.62, 18.03], [1.45, 4.12, 18.05], [-0.02, 1.61, 18.08], [4.37, 14.13, 18.2], [2.91, 11.62, 18.14], [1.45, 9.11, 18.09], [-0.02, 6.61, 18.05], [2.91, 16.64, 18.12], [1.45, 14.14, 18.16], [-0.01, 11.62, 18.13], [-1.48, 9.11, 18.07], [-0.01, 16.66, 18.12], [-1.47, 14.14, 18.16], [-2.93, 16.64, 18.15], [3.8, 16.47, 2.94], [-0.53, 3.3, 2.72], [-0.49, 7.75, 2.7], [-0.46, 12.13, 2.85], [-0.48, 16.43, 2.93], [3.89, 3.27, 2.72], [3.86, 7.72, 2.71], [3.83, 12.11, 2.89], [-3.54, 14.28, 3.81], [0.84, 1.13, 3.62], [0.85, 5.52, 3.45], [0.84, 9.93, 3.51], [0.86, 14.27, 3.69], [5.24, 1.11, 3.57], [5.24, 5.52, 3.47], [5.24, 9.9, 3.61], [3.03, 15.12, 5.1], [7.42, 2.0, 4.94], [-1.33, 6.36, 4.86], [-1.3, 10.74, 5.02], [-1.32, 15.15, 5.08], [3.04, 1.99, 4.96], [3.04, 6.36, 4.85], [3.04, 10.71, 4.99], [1.67, -0.18, 5.88], [1.66, 4.2, 5.68], [1.67, 8.56, 5.72], [1.67, 12.93, 5.91], [1.65, 17.36, 5.83], [6.07, 4.18, 5.69], [6.09, 8.55, 5.75], [-2.71, 12.91, 5.89], [3.89, 16.64, 7.21], [-0.52, 3.4, 7.17], [-0.52, 7.72, 7.16], [-0.46, 12.14, 7.31], [-0.57, 16.53, 7.28], [3.87, 3.38, 7.04], [3.89, 7.74, 7.06], [3.83, 12.06, 7.19], [-3.41, 14.32, 8.11], [0.82, 1.3, 7.99], [0.8, 5.57, 7.88], [0.83, 9.9, 8.01], [0.83, 14.33, 8.07], [5.23, 1.28, 7.97], [5.28, 5.58, 7.82], [5.29, 9.93, 7.98], [3.11, 15.61, 9.22], [7.38, 2.25, 9.93], [-1.36, 6.44, 9.85], [-1.34, 10.69, 9.72], [-1.43, 15.7, 10.17], [3.03, 2.17, 9.34], [3.04, 6.4, 9.16], [3.04, 10.69, 9.57], [1.63, 0.24, 10.2], [1.96, 4.4, 9.96], [1.91, 8.47, 10.04], [0.73, 12.78, 10.23], [6.01, 0.03, 10.17], [6.01, 4.42, 10.04], [6.01, 8.49, 10.13], [-2.84, 12.93, 10.32], [2.82, 13.9, 10.58]]}, "notes_on_the_results": {"doubts": ["For the Si interstitial, at the interface: its route along [100] passes a form with an atom on another element's site, and such routes weren't sought systematically.", "For the Si interstitial, at the interface: its route along [010] passes a form with an atom on another element's site, and such routes weren't sought systematically.", "For the Si interstitial, at the interface: in r²SCAN, the cell without the defect is magnetic, which may be an artefact.", "For the Si interstitial, at the interface: the final single point at its lowest form is magnetic, which lowers it by 0.25 eV in r²SCAN, and it wasn't relaxed in that state.", "For the Si interstitial, at the interface: the final single point at its highest point along [100] is magnetic, which lowers it by 0.28 eV in r²SCAN, and it wasn't relaxed in that state.", "For the Si interstitial, at the interface: the final single point at its highest point along [010] is magnetic, which lowers it by 0.28 eV in r²SCAN, and it wasn't relaxed in that state.", "For the Si interstitial, in the perfect crystal: its lowest form has an atom on another element's site, and might come apart.", "r²SCAN gives CoSi moments here that are probably that functional's error, and which have moved its values at such interfaces by up to about 30%. So the other methods are the better guide."]}, "run_times": ["search for forms and paths on the learned potential PET-MAD (308 atoms): 14,012 s on 16 vCPUs (AMD EPYC).", "r²SCAN relaxations of forms, paths and saddles in the DFT code, 12 runs (308 atoms): 1,210 to 5,281 s each on 16 vCPUs (AMD EPYC, AMD EPYC 9755, Intel Xeon, Intel Xeon 6975P-C, Intel Xeon Platinum 8259CL).", "r²SCAN relaxations of forms, paths and saddles in the DFT code, in which at least one calculation stopped for want of memory, 11 runs: 919 to 14,321 s each on 16 vCPUs (AMD EPYC, Intel Xeon, Intel Xeon 6975P-C).", "r²SCAN relaxations of forms, paths and saddles in the DFT code, 11 runs (308 atoms): 1,352 to 5,232 s each on 32 vCPUs (AMD EPYC, AMD EPYC 9755, Intel Xeon).", "search for forms and paths on the learned potential PET-MAD, 17 runs (129 to 308 atoms): 3 to 7,998 s each on 8 vCPUs (AMD EPYC, Intel Xeon).", "r²SCAN single point, with a search for lower electronic states, in the DFT code, 25 runs (129 to 433 atoms): 36 to 1,005 s each on one H100.", "PBEsol stresses of the perfect crystal, for its lattice, in the DFT code (8 atoms): 11 s on 16 vCPUs (AMD EPYC).", "PBEsol single point, with a search for lower electronic states, in the DFT code, 4 runs (129 to 308 atoms): 22 to 53 s each on one H100.", "RPBE stresses of the perfect crystal, for its lattice, in the DFT code (8 atoms): 11 s on 16 vCPUs (AMD EPYC).", "RPBE single point, with a search for lower electronic states, in the DFT code, 4 runs (129 to 308 atoms): 22 to 65 s each on one H100.", "r²SCAN single point, with a search for lower electronic states, in the DFT code, 2 runs (128 to 307 atoms): 32 to 863 s each on one H200.", "PBEsol single point, with a search for lower electronic states, in the DFT code, 2 runs (128 to 307 atoms): 23 to 51 s each on one H200.", "RPBE single point, with a search for lower electronic states, in the DFT code, 2 runs (128 to 307 atoms): 22 to 73 s each on one H200.", "r²SCAN relaxations of forms, paths and saddles in the DFT code, 27 runs (129 atoms): 101 to 3,683 s each on 8 vCPUs (AMD EPYC, AMD EPYC 9755, Intel Xeon).", "r²SCAN relaxation (129 atoms): 127 s on 8 vCPUs (AMD EPYC).", "r²SCAN relaxation (433 atoms): 21 s on one H100."]}